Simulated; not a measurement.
{"reaction": "TaH3Cp2 + HBr → TaH3CpBr + CpH", "what": "Protolysis in the gas: the Br of HBr takes the place of Cp on Ta, and that leaves with its H.", "abbreviations": {"CpH": "cyclopentadiene, C5H6", "Cp": "cyclopentadienyl, C5H5"}, "about": "One reaction of two uncharged molecules in the gas. The first is a precursor for atomic layer or chemical vapour deposition, a fragment of one or the product of its earlier exchanges, and the other a co-reactant, etchant, by-product or radical that it may meet. Such reactions run where doses overlap, and are only analogues of those on a surface. The reaction was listed by rule, so the same pair may react faster in another way, and its molecules may never have been made. Each is taken as a monomer, though some, such as BH3 and many of Al's, dimerise. Formulas show which atoms are joined, and no multiple bonds.", "method": {"program": "PySCF 2.15.1, in Gaussian basis sets with density fitting. Elements beyond Kr have scalar-relativistic core potentials, and lighter ones no relativity.", "search": "The learned potential OrbMol-v2 searched each molecule's shapes, conformers and spins. It sought the path from random guesses with the bonds half made, and by drawing the free molecules together, and followed each saddle down on both sides. Isomers of one complex are taken to interconvert freely.", "structures": "The lowest few forms of each molecule and the lowest path's saddles were relaxed in ωB97X-D3(BJ), in def2-TZVP with def2-SVP on C and H. So were that path's intermediates, and the reactants' complex and the deepest one where the potential binds them by over 34 kJ/mol, in one whole spin. That functional also gave the harmonic vibrations (by finite differences), the dipoles, the Mayer bond orders and the Hirshfeld charges, whose free atoms are spherical, spin-restricted Hartree–Fock ones.", "energies": "Single points on those structures in def2-TZVPD, with no counterpoise correction. ωB97M-V is the main method, and each molecule has the spin that is lowest in it. Open shells are unrestricted, and so is a singlet saddle, pair's complex or molecule with a partly filled d shell, where ωB97X-D3(BJ) finds that lower. Those states were tested for stability only in that functional, from which the others start. The d⁰ molecules of Cr, Ru and Os were tested too, unless a doubt says otherwise, but are taken as open shells only where all four functionals prefer that by 8 kJ/mol or more, since exact exchange favours it. Other singlet molecules are restricted and untested. r²SCAN has no exact exchange, and usually puts barriers too low. Spin–orbit coupling is left out, but for the levels of free O, OH and halogen atoms, which are from separate first-order PBE0 runs in our DFT code.", "thermal_terms": "Ideal gases at 1 bar, of rigid rotors with unscaled harmonic vibrations, each in one conformer. The entropy of modes under about 100 cm⁻¹ is damped by Grimme's formula. All the methods share these terms."}, "known_errors": ["Against measurements on small molecules, ωB97M-V missed three of our five marks. Its reaction enthalpies are off by 7 kJ/mol on average (8%) in 27 cases with no transition metal, which passed, and by 20 (24%) in 14 with one, which missed. Its 16 rates of abstraction are off threefold on average, which passed. Its 12 other rates are off twentyfold, and their changes between like cases by 106%, which missed. The worst are its only two of transition metals: Ti(NMe2)4 with NH3 is ten million times too slow, for no known reason, and Fe(CO)4 with H2, which changes spin, 20,000 times too fast. Its 20 activation energies are off by 7 kJ/mol (42%), which missed. In that order CCSD(T), which lacks that Ti case, is off by 6%, 16%, elevenfold, eightfold and 21%. Four more cases have no calculated rate. Nearly all the rates are of silanes and germanes, and none is of Mo, W, Ru, Rh or Ir, nor of an exchange between centres, a silylation, an addition to an oxo or a transfer of O.", "In 47 random cases with a rate, most of them small, a separate search from other random starts gave one over ten times higher in 1 (2%), by 300,000 times, and over ten times lower in 2.", "DFT refines only the potential's lowest saddle for a stage, unless that fails. "], "molecules": {"TaH3Cp2": {"spin": "singlet", "reacting_bonds": ["Ta–C 2.38 Å, order 0.42; summed over that group's 5 donor atoms, 2.00"], "charges_e": ["Ta +0.25"], "dipole_D": 2.84, "symmetry_number": 2}, "HBr": {"spin": "singlet", "reacting_bonds": ["H–Br 1.42 Å, order 0.99"], "dipole_D": 0.95, "symmetry_number": 1}, "TaH3CpBr": {"spin": "singlet", "reacting_bonds": ["Ta–Br 2.45 Å, order 1.08"], "charges_e": ["Ta +0.35"], "dipole_D": 3.95, "symmetry_number": 1}, "CpH": {"spin": "singlet", "reacting_bonds": ["H–C 1.11 Å, order 0.92"], "dipole_D": 0.49, "symmetry_number": 2}}, "reaction_enthalpy_at_298_K_kJ_mol": {"ωB97M-V": 68.1, "PW6B95-D3(BJ)": 75.2, "PBE0-D3(BJ)": 69.3, "r²SCAN-D4": 59.8, "range": "15.4 kJ/mol, 23% of their mean size", "signs": "agree"}, "of_which_zero_point_kJ_mol": 4.0, "reaction_entropy_at_298_K_J_mol_K": 55.1, "ωB97M-V_reaction_free_energy_at_1_bar_kJ_mol": {"100 °C": 47.6, "200 °C": 42.3, "300 °C": 37.3, "400 °C": 32.3}, "paths": [{"whole_spin": "singlet", "tries": 176, "path": "The lowest found, which DFT didn't confirm whole, so it has no rate. A lower one may exist.", "stages": [{"no_saddle_in_DFT": "The potential has one between the reactants' complex and an intermediate that of the reacting bonds has only the old Ta–C and the new H–C. DFT converged one from it, but its descents didn't reach those minima.", "electronic_energy_of_the_potentials_saddle_over_the_free_reactants_kJ_mol": {"ωB97M-V": 115.6, "PW6B95-D3(BJ)": 103.5, "PBE0-D3(BJ)": 96.5, "r²SCAN-D4": 87.7, "range": "27.9 kJ/mol, 28% of their mean size", "signs": "agree"}}, {"no_saddle_in_DFT": "The potential has one between an intermediate that of the reacting bonds has only the old Ta–C and the new H–C and the products' complex. DFT converged one from it, but its descents didn't reach those minima.", "electronic_energy_of_the_potentials_saddle_over_the_free_reactants_kJ_mol": {"ωB97M-V": 140.6, "PW6B95-D3(BJ)": 132.2, "PBE0-D3(BJ)": 137.9, "r²SCAN-D4": 131.1, "range": "9.5 kJ/mol, 7% of their mean size", "signs": "agree"}}], "lowest_complexes_found": [{"what": "the reactants' complex", "enthalpy_over_the_free_reactants_at_298_K_kJ_mol": {"ωB97M-V": -28.2, "PW6B95-D3(BJ)": -32.3, "PBE0-D3(BJ)": -37.6, "r²SCAN-D4": -36.9, "range": "9.4 kJ/mol, 28% of their mean size", "signs": "agree"}, "entropy_at_298_K_J_mol_K": -134.9, "parting": ["Ta–C 2.38 Å, order 0.43; summed over that group's 5 donor atoms, 2.06", "H–Br 1.48 Å, order 0.81"], "forming": ["Ta–Br 4.11 Å, order 0.08", "H–C 2.74 Å, order 0.00"], "charge_on_the_first_reactants_atoms_e": 0.1}]}], "run_times": ["search over shapes, conformers and spins, with the learned potential OrbMol-v2, 4 runs (2 to 24 atoms): 14 to 188 s each on 4 vCPUs (AMD EPYC, Intel Xeon).", "ωB97X-D3(BJ) relaxations and vibrations, and single points in four functionals, in PySCF, 2 runs (15 to 24 atoms): 397 to 2,384 s each on 8 vCPUs (AMD EPYC).", "ωB97X-D3(BJ) relaxations and vibrations, and single points in four functionals, in PySCF, 2 runs (2 to 11 atoms): 10 to 154 s each on 4 vCPUs (AMD EPYC).", "search for a reaction's path, with the learned potential OrbMol-v2, 2 runs (26 atoms): 1,467 to 1,670 s each on 16 vCPUs (AMD EPYC).", "ωB97X-D3(BJ) saddle search and vibrations, and single points in four functionals, in PySCF, 2 runs (26 atoms): 18,380 to 22,754 s each on 16 vCPUs (AMD EPYC, Intel Xeon).", "ωB97X-D3(BJ) relaxation of a complex, its vibrations, and single points in four functionals, in PySCF, 2 runs (26 atoms): 2,553 to 3,483 s each on 16 vCPUs (AMD EPYC)."]}